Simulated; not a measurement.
{"property": "segregation of a dopant, solute or vacancy to a planar fault", "host": "Cu", "host_structure": "fcc", "fault": "top of the slip by 1/2[1 -1 0] on (1 1 0)", "guest": "Mg on a site of Cu", "series": ["Guests on sites of Cu at the top of the slip by 1/2[1 -1 0] on (1 1 0) in fcc Cu"], "definition": "A segregation energy is that of the cell with the guest at a site, less that with it at the reference, 10.8 Å from the fault's middle. A negative one means that the fault binds the guest. The crystal has slipped by 0.50 of the vector, where its energy is highest, so a negative one lowers the barrier to slip.", "method": "r²SCAN, with plane waves and PAW, in a fixed periodic cell of 136 sites, in which the faults lie 22 Å apart and the guest 8.8 Å from its images. The learned potential PET-MAD, which knows no charge, relaxed 15 starts, with the guest or its neighbours pushed off each site. r²SCAN relaxed every atom, from each ideal site, keeping each start's symmetry, with each atomic plane's centre held sideways. The plane waves faded out smoothly about a cutoff of 450 eV, with Gaussian smearing of 0.2 eV, and energies are taken to zero width. It was relaxed on 4×4×1 k-points, and its energy is on 7×7×2. The DFT code's search for lower electronic states ran on each final structure, on the coarser mesh, and included magnetic ones. PBEsol and RPBE repeated the main sites as single points on r²SCAN's structures, at 360 and 360 eV. The structures were scaled by 0.997 for PBEsol and 1.027 for RPBE, which brings the pure host to that functional's own volume. There is no spin–orbit coupling, and no vibration or temperature. Neighbours are listed out to 3.08 Å, or to 1.22 times the nearest one's distance if that is more.", "known_errors": "These segregation energies haven't been checked against measurements. Wider or longer cells, or denser k-meshes, moved the energies of ten substitutional solutes in nonmagnetic elemental metals by 0.005 eV (5%) on average, and at most by 0.02. Larger cells weren't tried in compounds. A search with three times the starts and no symmetry changed one of 13 cases drawn at random, none of them an interstitial, by over 0.01 eV. That was Ni in TiN, by 0.06, which can leave its site in several directions. A metal's expansion is an estimate, corrected by the finer mesh's stress and a guessed stiffness, and can differ by 0.05 Å from its relaxed structure's.", "segregation_energy_on_the_site_nearest_the_fault's_middle_eV": {"r2SCAN": -0.099, "PBEsol": -0.106, "RPBE": -0.083}, "agreement": "The methods agree on the sign. They span 0.023, or 24% of their mean size.", "lowest_site_near_the_fault": {"height_ang": -1.9, "segregation_energy_eV": {"r2SCAN": -0.115, "PBEsol": -0.117, "RPBE": -0.102}}, "sites": [{"height_ang": -0.75, "segregation_energy_eV": {"r2SCAN": -0.099, "PBEsol": -0.106, "RPBE": -0.083}, "r2SCAN": {"without_the_guest": {"neighbours_ang": "2 Cu at 2.328, 1 Cu at 2.465, 4 Cu at 2.476, 2 Cu at 2.528, 2 Cu at 2.932", "bader_charge_e": -0.02}, "neighbours_ang": "2 Cu at 2.410, 4 Cu at 2.586, 1 Cu at 2.627, 2 Cu at 2.642, 2 Cu at 2.853", "move_off_the_site_ang": 0.14, "bader_charge_e": 1.58, "segregation_on_the_coarser_mesh_eV": -0.108}}, {"height_ang": -1.9, "segregation_energy_eV": {"r2SCAN": -0.115, "PBEsol": -0.117, "RPBE": -0.102}, "r2SCAN": {"without_the_guest": {"neighbours_ang": "4 Cu at 2.476, 2 Cu at 2.528, 4 Cu at 2.551, 1 Cu at 2.557, 2 Cu at 2.932", "bader_charge_e": 0.01}, "neighbours_ang": "4 Cu at 2.548, 2 Cu at 2.578, 4 Cu at 2.623, 1 Cu at 2.670, 2 Cu at 2.861", "move_off_the_site_ang": 0.08, "bader_charge_e": 1.59, "segregation_on_the_coarser_mesh_eV": -0.121}}, {"height_ang": -3.21, "segregation_energy_eV": {"r2SCAN": -0.007}, "r2SCAN": {"without_the_guest": {"neighbours_ang": "1 Cu at 2.465, 1 Cu at 2.514, 4 Cu at 2.520, 2 Cu at 2.528, 4 Cu at 2.551", "bader_charge_e": 0.0}, "neighbours_ang": "1 Cu at 2.539, 6 Cu at 2.578, 1 Cu at 2.583, 4 Cu at 2.598", "move_off_the_site_ang": 0.01, "bader_charge_e": 1.59, "segregation_on_the_coarser_mesh_eV": -0.009}}, {"height_ang": -9.52, "segregation_energy_eV": {"r2SCAN": -0.01}, "r2SCAN": {"without_the_guest": {"neighbours_ang": "12 Cu at 2.529", "bader_charge_e": 0.0}, "neighbours_ang": "10 Cu at 2.580, 2 Cu at 2.590", "move_off_the_site_ang": 0.0, "bader_charge_e": 1.59, "segregation_on_the_coarser_mesh_eV": -0.014}}, {"height_ang": 10.78, "role": "the reference", "stands_at_eV": 0.0, "r2SCAN": {"without_the_guest": {"neighbours_ang": "12 Cu at 2.529", "bader_charge_e": 0.0}, "neighbours_ang": "10 Cu at 2.580, 2 Cu at 2.589", "move_off_the_site_ang": 0.0, "bader_charge_e": 1.59}}], "relaxation_volume_at_the_reference_from_the_cell's_pressure_r2SCAN_ang3": 5.3, "clean_fault_r2SCAN": {"energy_mJ_per_m2": 772, "expansion_along_the_normal_ang": 0.07, "volume_for_each_site_ang3": 11.47}, "perfect_crystal_r2SCAN": {"space_group": "Fm-3m (225)", "unstrained_cell_to_which_the_indices_refer": {"a_ang": 3.576, "b_ang": 3.576, "c_ang": 3.576, "alpha": 90.0, "beta": 90.0, "gamma": 90.0}, "bulk_modulus_at_fixed_shape_and_sites_GPa": 162}, "structures_r2SCAN": {"about": "The atoms are those nearest the guest, in Å from it, with z along the fault's normal.", "cell_ang": [[5.057, -7.151, 0.0], [5.057, 7.151, 0.0], [0.0, -1.788, 21.56]], "at_a_height_of_-0.75_ang": ["Mg 0.000 0.000 0.000", "Cu 0.000 1.885 1.501", "Cu 0.000 -1.886 1.501", "Cu 1.297 1.789 -1.342", "Cu -1.297 1.789 -1.342", "Cu -1.297 -1.791 -1.343", "Cu 1.297 -1.791 -1.343", "Cu 0.000 -0.002 -2.627", "Cu 2.636 -0.001 -0.174", "Cu -2.636 -0.001 -0.174", "Cu 1.248 -0.001 2.565", "Cu -1.248 -0.001 2.565", "Cu 2.469 1.772 1.342", "Cu -2.469 1.772 1.342", "Cu -2.470 -1.774 1.343", "Cu 2.470 -1.774 1.343", "Cu 0.000 3.517 -0.159", "Cu 0.000 -3.518 -0.160", "Cu 2.533 0.000 -2.622", "Cu -2.533 0.000 -2.622", "Cu 0.000 1.806 3.892", "Cu 0.000 -1.807 3.892", "Cu 2.528 3.575 -0.141", "Cu -2.528 3.575 -0.141", "Cu 3.811 1.818 -1.317", "Cu -3.811 1.818 -1.317", "Cu 0.000 3.557 -2.631", "Cu 0.000 -3.559 -2.632", "Cu 1.265 1.781 -3.877", "Cu -1.265 1.781 -3.877"], "at_the_reference": ["Mg 0.000 0.000 0.000", "Cu 2.577 0.000 0.000", "Cu -2.577 0.000 0.000", "Cu 1.289 -1.821 1.295", "Cu 1.289 1.821 -1.295", "Cu -1.289 -1.821 1.295", "Cu -1.289 1.821 -1.295", "Cu 1.289 -1.821 -1.297", "Cu 1.289 1.821 1.297", "Cu -1.289 -1.821 -1.297", "Cu -1.289 1.821 1.297", "Cu 0.000 0.000 -2.589", "Cu 0.000 0.000 2.589", "Cu 0.000 3.555 0.000", "Cu 0.000 -3.555 0.000", "Cu 2.522 0.000 -2.526", "Cu 2.522 0.000 2.526", "Cu -2.522 0.000 -2.526", "Cu -2.522 0.000 2.526", "Cu -2.528 -3.576 0.000", "Cu -2.528 3.576 0.000", "Cu 0.000 -3.579 2.546", "Cu 0.000 3.579 -2.546", "Cu 3.801 -1.799 1.268", "Cu 3.801 1.799 -1.268", "Cu -3.801 -1.799 1.268", "Cu -3.801 1.799 -1.268", "Cu 0.000 3.580 2.547", "Cu 0.000 -3.580 -2.547", "Cu 1.263 -1.788 3.818"]}, "run_times": ["r²SCAN relaxation of the perfect crystal, in the DFT code (1 atoms): 12 s on 8 vCPUs (AMD EPYC).", "r²SCAN single points of the perfect crystal, in the DFT code (17 atoms): 338 s on 8 vCPUs (AMD EPYC).", "r²SCAN relaxations and single points along a slip, in the DFT code (17 atoms): 1,095 s on 16 vCPUs (AMD EPYC).", "a search of a guest's sites and forms on the learned potential PET-MAD (136 atoms): 56 s on 16 vCPUs (AMD EPYC).", "r²SCAN runs of the wide cell without a guest, in the DFT code, 2 runs (136 atoms): 349 to 1,100 s each on 16 vCPUs (Intel Xeon, Intel Xeon Platinum 8259CL).", "r²SCAN relaxation and single point of a guest at one site, in the DFT code, 5 runs (136 atoms): 849 to 5,816 s each on 16 vCPUs (AMD EPYC, Intel Xeon).", "PBEsol search for the perfect crystal's volume, in the DFT code (1 atoms): 4 s on 8 vCPUs (AMD EPYC).", "PBEsol single points on r²SCAN's structures, in the DFT code, 3 runs (136 atoms): 671 to 1,185 s each on 16 vCPUs (AMD EPYC, Intel Xeon).", "RPBE search for the perfect crystal's volume, in the DFT code (1 atoms): 6 s on 8 vCPUs (AMD EPYC).", "RPBE single points on r²SCAN's structures, in the DFT code, 3 runs (136 atoms): 728 to 1,217 s each on 16 vCPUs (Intel Xeon, Intel Xeon 6975P-C)."]}